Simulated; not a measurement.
{"formula": "Ra4Hf3S10", "space_group": "I4/mmm", "property": "Bader charges", "method": {"name": "r²SCAN+rVV10, with Bader's analysis of the density", "program": "our DFT code", "known_error": "In our tests on over 100 crystals, our DFT code's and VASP's mean charges of an element differed by 0.01 e in the median, and by about 0.3 e at most, in perchlorates, where our DFT code's match a calculation with all the electrons."}, "notes": ["Sites are numbered by element in the order of the structure's list, and are given only where an element's atoms differ by 0.05 e or more.", "A Bader charge is not an oxidation state: in a salt it's usually smaller, and in an alloy it also counts how the atoms share the space.", "Our own script averages the atoms' charges, and gives any maximum of the density on a bond between two like atoms of a non-metal or metalloid to those atoms.", "The values leave out spin–orbit coupling.", "The remaining notes are on the crystal's structure and ground state.", "Nearly all the compounds of Ra from which the hull is built are copies of like elements' compounds, so a missing competing phase is likelier than usual."], "caution": "The crystal's structure or ground state is in some doubt; see the notes after the results.", "structure": {"cell": {"a": 4.993, "c": 36.015}, "sites": [["Ra", "4e", 0, 0, 0.2996], ["Ra", "4e", 0, 0, 0.4322], ["Hf", "2a", 0, 0, 0], ["Hf", "4e", 0, 0, 0.1408], ["S", "4c", 0, 0.5, 0], ["S", "4e", 0, 0, 0.0696], ["S", "4e", 0, 0, 0.2104], ["S", "8g", 0, 0.5, 0.1379]], "relaxed_in": "r²SCAN+rVV10", "starting_structure": "a guess, made by putting other elements into another crystal's structure, with its cell estimated from like compounds, by learned potentials and a fit to DFT's volumes"}, "values": {"mean_charges_e": {"Ra": 1.57, "Hf": 2.25, "S": -1.3}, "charges_of_unlike_sites_e": {"S1": -1.29, "S2": -1.29, "S3": -1.36, "S4": -1.29}, "mean_basin_volumes_Å3": {"Ra": 30.6, "Hf": 11.9, "S": 29.1}}, "ground_state": {"method": "r²SCAN+rVV10", "program": "our DFT code", "energy_above_hull_meV_per_atom": 0, "magnetic_order": "none"}, "notes_on_the_results": {"notes": ["The remaining notes are on the crystal's structure and ground state.", "At its size, the gap in r²SCAN+rVV10 is typically 20 to 40% too narrow, by our tests, and can be under half the real one."]}, "run_times": {"this_property": ["Our DFT code, r²SCAN+rVV10 single point with Bader charges (17 atoms, 81 k-points): 88 s on 4 vCPUs (Intel Xeon)."]}}